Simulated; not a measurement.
{"material": "amorphous Al₅₇Si₄₃ oxynitride with 39% N", "family": "silicate, aluminate and oxynitride glasses", "design": {"Al": 57, "Mg": 0, "Sr": 0, "La": 0, "Y": 0, "Sc": 0, "Ta": 0, "Ti": 0, "nitrogen": 39}, "nominal_atomic_percent": {"Al": 23.41, "Si": 17.66, "O": 35.95, "N": 22.98}, "method": "One small cell of this glass, which a learned potential quenched from the melt. r²SCAN in the DFT code relaxed the atoms without spin, in a cell whose volume the potential had set, and HSE06 was run on the result. A gap lies between a cell's highest filled and lowest empty levels at Γ, so tail and defect states count. The formation energy is from the elements' crystals and O₂ and N₂ molecules, with no correction. The quench is many orders of magnitude faster than any real melt's, and the glass has no hydrogen or pores, so a deposited film may be denser or lighter. This composition may crystallise, unmix or lose nitrogen when it is really melted.", "check_against_measurements": "None of these values has been checked against measurements.", "atoms_in_the_cell": {"Al": 18, "N": 18, "O": 28, "Si": 14}, "shows_crystalline_order": false, "formation_energy_ev_per_atom": -2.204, "r2scan_gap_ev": 3.141, "hse06_gap_ev": 4.059, "relaxation": {"converged": true, "steps": 7, "energy_change_ev": -0.088, "largest_force_left_ev_per_angstrom": 0.026}, "structure_from_the_learned_potential": {"cubic_cell_side_angstrom": 9.723, "positions_angstrom": {"Al": [[5.973, 7.24, 9.232], [0.074, 4.91, 7.885], [3.654, 0.016, 9.21], [6.74, 4.329, 4.896], [1.402, 0.479, 1.625], [9.269, 9.153, 6.722], [6.011, 4.637, 1.845], [5.884, 2.257, 2.93], [8.113, 1.899, 1.536], [2.352, 3.091, 5.456], [1.429, 2.369, 9.214], [7.063, 9.478, 4.216], [5.251, 6.948, 3.878], [4.195, 5.152, 9.566], [6.462, 8.872, 1.694], [9.085, 2.697, 6.806], [8.657, 7.191, 9.251], [1.807, 5.641, 4.916]], "N": [[5.834, 3.873, 9.229], [5.754, 0.063, 5.474], [3.83, 9.148, 7.484], [1.908, 4.063, 3.987], [1.318, 9.269, 6.083], [4.449, 1.554, 0.106], [2.897, 6.293, 0.772], [0.71, 7.084, 4.399], [0.339, 5.989, 9.268], [8.878, 0.061, 4.742], [0.041, 1.258, 0.497], [2.231, 2.113, 1.834], [3.388, 1.699, 5.938], [5.925, 4.727, 6.503], [4.844, 7.172, 5.658], [6.891, 0.758, 2.591], [7.254, 1.392, 9.609], [2.729, 3.878, 9.665]], "O": [[5.795, 1.96, 7.342], [8.063, 2.725, 5.239], [8.111, 5.434, 4.691], [8.833, 1.084, 7.433], [5.601, 2.658, 4.63], [6.547, 8.022, 3.291], [0.728, 3.272, 7.901], [8.213, 4.013, 7.65], [7.191, 3.344, 2.213], [8.606, 7.55, 6.356], [1.289, 9.464, 3.16], [3.14, 5.017, 6.033], [0.71, 4.424, 1.611], [7.31, 6.105, 8.602], [5.793, 5.253, 3.545], [4.499, 6.188, 8.167], [6.226, 8.338, 7.859], [7.437, 7.908, 0.615], [5.499, 5.982, 0.867], [9.562, 2.314, 3.002], [9.086, 8.807, 8.588], [0.465, 5.393, 6.24], [0.688, 2.258, 5.55], [4.673, 3.331, 2.06], [2.128, 0.96, 8.371], [2.564, 9.051, 0.851], [4.879, 8.435, 0.63], [3.879, 7.588, 2.947]], "Si": [[3.473, 7.719, 1.41], [0.777, 8.804, 4.515], [3.572, 2.708, 0.987], [9.203, 1.762, 4.522], [2.607, 0.383, 6.816], [9.148, 6.428, 5.354], [5.121, 1.601, 5.886], [8.654, 0.652, 9.037], [5.202, 8.58, 6.625], [5.834, 2.151, 8.98], [6.73, 4.668, 7.99], [1.579, 5.304, 0.507], [4.579, 5.758, 6.546], [1.257, 3.303, 2.664]]}}, "structure_relaxed_by_dft": {"cubic_cell_side_angstrom": 9.723, "positions_angstrom": {"Al": [[5.978, 7.248, 9.227], [0.094, 4.913, 7.874], [3.642, 0.03, 9.205], [6.739, 4.322, 4.897], [1.388, 0.469, 1.638], [9.284, 9.135, 6.733], [6.003, 4.631, 1.824], [5.871, 2.251, 2.933], [8.072, 1.857, 1.523], [2.407, 3.085, 5.424], [1.409, 2.345, 9.278], [7.072, 9.477, 4.237], [5.256, 6.95, 3.884], [4.168, 5.203, 9.569], [6.449, 8.836, 1.724], [9.093, 2.689, 6.819], [8.653, 7.161, 9.26], [1.819, 5.639, 4.894]], "N": [[5.85, 3.877, 9.248], [5.767, 0.054, 5.491], [3.839, 9.161, 7.491], [1.95, 4.052, 3.956], [1.326, 9.264, 6.086], [4.432, 1.576, 0.087], [2.883, 6.337, 0.793], [0.716, 7.084, 4.375], [0.355, 5.992, 9.253], [8.9, 0.055, 4.716], [9.71, 1.201, 0.52], [2.165, 2.147, 1.722], [3.398, 1.681, 5.945], [5.926, 4.733, 6.503], [4.82, 7.165, 5.655], [6.863, 0.739, 2.598], [7.228, 1.375, 9.597], [2.734, 3.935, 9.663]], "O": [[5.778, 1.975, 7.342], [8.079, 2.695, 5.249], [8.114, 5.415, 4.698], [8.828, 1.066, 7.439], [5.597, 2.654, 4.637], [6.578, 8.004, 3.322], [0.719, 3.261, 7.95], [8.223, 4.035, 7.621], [7.175, 3.324, 2.201], [8.584, 7.557, 6.311], [1.358, 9.505, 3.194], [3.146, 4.992, 6.026], [0.699, 4.463, 1.617], [7.308, 6.103, 8.608], [5.791, 5.245, 3.539], [4.515, 6.196, 8.161], [6.229, 8.328, 7.853], [7.434, 7.896, 0.626], [5.486, 5.996, 0.874], [9.581, 2.329, 3.019], [9.077, 8.777, 8.585], [0.478, 5.392, 6.221], [0.706, 2.284, 5.569], [4.648, 3.324, 2.074], [2.118, 0.966, 8.387], [2.576, 9.075, 0.863], [4.89, 8.441, 0.621], [3.909, 7.633, 2.952]], "Si": [[3.487, 7.748, 1.421], [0.793, 8.81, 4.514], [3.567, 2.739, 0.961], [9.237, 1.758, 4.536], [2.598, 0.381, 6.829], [9.156, 6.421, 5.33], [5.131, 1.584, 5.892], [8.614, 0.611, 9.029], [5.195, 8.571, 6.625], [5.823, 2.164, 8.97], [6.731, 4.666, 7.992], [1.592, 5.324, 0.511], [4.573, 5.753, 6.549], [1.237, 3.325, 2.645]]}}, "run_times": ["a learned potential's quench at 7 K/ps in LAMMPS, 4 melts to a run, 4 runs (397 to 402 atoms): 3,713 to 5,318 s each on 4 vCPUs (AMD EPYC).", "a learned potential's quench of 6 small cells in LAMMPS (78 atoms): 305 s on 4 vCPUs (AMD EPYC).", "r²SCAN relaxation, 6 runs (78 to 80 atoms): 10 to 17 s each on 16 vCPUs (AMD EPYC, Intel Xeon).", "r²SCAN single point, 6 runs (78 to 80 atoms): 4 to 7 s each on 16 vCPUs (AMD EPYC, Intel Xeon).", "HSE06 single point, 6 runs (78 to 80 atoms): 10 to 17 s each on 16 vCPUs (AMD EPYC, Intel Xeon)."]}